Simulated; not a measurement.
{"property": "ideal compressive strength", "host": "Al3Sc", "host_structure": "L1₂", "load": "compression along [1 1 0]", "series": ["Ideal strengths of L1₂ Al3Sc", "The ideal strength of L1₂ crystals in compression along [1 1 0]"], "definition": "The crystal is shortened along [1 1 0], which is z, with its atoms and the other five stresses relaxed. The stress and strain along z count as positive in compression. The x axis is along [0 0 1]. The ideal strength is the first peak of the true stress against the engineering strain, along a path that keeps the cell's periodicity and the symmetry that the load leaves. It is an upper bound for a crystal with no defects, and real ones usually fail far below it.", "method": "r²SCAN, PBEsol and RPBE each relaxed the crystal and followed its own path, in VASP 6.6.1 (a patched build), in a cell of 4 atoms with 2,662 k-points and Methfessel–Paxton smearing of 0.2 eV. All values are from plane waves to 600 eV and the PAW datasets Al and Sc_sv_GW. Stresses were corrected for the basis's Pulay stress. An optimiser of ours relaxed whatever the load's symmetry leaves free, until what was left should change the stress by about 1% or 0.02 GPa, though a point, even the peak, can be some 6% high where the crystal is about to give way. A fall of under 2% or 0.12 GPa isn't counted as a peak. The peak is the highest calculated point, so its strain can be off by half a step, and its stress can be about 2% low. The runs had no spin, and at the highest stress a start from parallel moments found no lower state. r²SCAN's path was tested near its highest stress, and further back if it was unstable there. The test took the phonons by finite displacements (Phonopy), at the 8 wavevectors of a supercell of 32 atoms with 192 k-points, and long waves in every direction from the elastic constants under that stress. It misses instabilities at other wavevectors, and any that has healed by that strain. Wavevectors are in the conventional cell's reciprocal vectors. A long wave's stiffness isn't given where a phonon at Γ is imaginary. There is no spin–orbit coupling, zero-point motion or temperature.", "known_errors": "Values of this sort haven't been checked against measurements. In a sample of cases, a finer k-mesh with less smearing moved most peaks by under 1%, but several metals' by up to 7%. Where a curve pauses, the mesh can also decide whether that pause counts as the first peak, and so change the value severalfold. Single points in a second code, our DFT code, on the same structures gave most peak stresses within 2%, and all over 1 GPa within 6%. A metal's first slope is less certain than its peak. ", "peak_stress_GPa": {"r2SCAN": null, "PBEsol": null, "RPBE": null}, "agreement": "Fewer than two methods gave a value.", "strain_at_the_peak_percent": {"r2SCAN": null, "PBEsol": null, "RPBE": null}, "how_the_path_ends": {"r2SCAN": "The stress hadn't clearly fallen at a strain of 30.0%, where the path was ended. Its highest was 211.4 GPa.", "PBEsol": "The stress hadn't clearly fallen at a strain of 30.0%, where the path was ended. Its highest was 206.4 GPa.", "RPBE": "The stress hadn't clearly fallen at a strain of 30.0%, where the path was ended. Its highest was 188.7 GPa."}, "earlier_instability": "In r²SCAN the path becomes unstable at about 17.2% strain and 72.3 GPa, which is 34% of its highest stress, by a soft phonon at q = (0.5, 0.5, 0.5). Beyond that the crystal would leave this path. It may fail there, or turn into a less symmetric form that carries more, which wasn't followed.", "unstrained_crystal": {"space_group": "Pm-3m (221)", "conventional_cell_to_which_the_indices_refer": {"r2SCAN": {"a_ang": 4.083}, "PBEsol": {"a_ang": 4.073}, "RPBE": {"a_ang": 4.136}}, "modulus_under_this_load_from_the_elastic_constants_r2SCAN_GPa": 198, "the_same_from_a_parabola_through_the_path's_first_three_points_r2SCAN_GPa": 200, "structure_r2SCAN": {"cell_ang": [[0.0, 2.887, 2.887], [0.0, -2.887, 2.887], [4.083, 0.0, 0.0]], "atoms_ang": ["Al 2.041 -1.443 1.443", "Al 2.041 1.443 1.443", "Al 0.000 0.000 2.887", "Sc 0.000 0.000 0.000"]}}, "path_r2SCAN": {"columns": ["strain_percent", "stress_GPa", "energy_meV_per_atom", "volume_change_percent", "strain_along_x_percent", "strain_along_y_percent", "the_Al–Al_bond_that_stretches_most_ang"], "rows": ["0.0 | 0.0 | 0.0 | 0.0 | 0.0 | 0.0 | 2.887", "0.8 | 1.64 | 0.7 | -0.6 | 0.1 | 0.1 | 2.89", "2.0 | 4.28 | 4.5 | -1.4 | 0.3 | 0.3 | 2.896", "4.0 | 9.18 | 18.8 | -2.7 | 0.7 | 0.7 | 2.906", "6.0 | 15.2 | 45.0 | -4.2 | 1.0 | 0.9 | 2.914", "8.0 | 22.4 | 85.8 | -5.7 | 1.4 | 1.2 | 2.921", "10.0 | 30.6 | 143.6 | -7.1 | 1.7 | 1.5 | 2.929", "12.0 | 39.7 | 220.8 | -8.4 | 2.1 | 1.9 | 2.941", "14.0 | 50.5 | 320.8 | -9.6 | 2.5 | 2.5 | 2.96", "16.0 | 63.7 | 448.4 | -11.4 | 2.8 | 2.7 | 2.964", "18.0 | 78.7 | 608.0 | -13.1 | 3.3 | 2.6 | 2.961", "20.0 | 94.9 | 803.7 | -14.6 | 4.0 | 2.6 | 2.963", "22.0 | 112.6 | 1039.9 | -15.7 | 4.9 | 3.1 | 2.976", "24.0 | 133.5 | 1323.8 | -17.0 | 5.5 | 3.5 | 2.988", "26.0 | 158.2 | 1662.2 | -19.0 | 5.9 | 3.4 | 2.985", "28.0 | 184.1 | 2060.8 | -20.6 | 6.8 | 3.2 | 2.98", "30.0 | 211.4 | 2526.6 | -21.5 | 8.5 | 3.3 | 2.982"]}, "tests_of_stability_r2SCAN": {"columns": ["strain_percent", "lowest_phonon", "stiffness_of_the_softest_long_wave_GPa"], "rows": ["12.0 | 3.72 THz at q = (0.5, 0.5, 0.5) | 40.2", "16.0 | 2.01 THz at q = (0.5, 0.5, 0.5) | 12.5", "18.0 | 1.73i THz at q = (0.5, 0.5, 0.5) | -6.1", "20.0 | 3.53i THz at q = (0.5, 0.5, 0.5) | –", "30.0 | 10.51i THz at q = (0.5, 0.5, 0.5) | –"]}, "path_PBEsol_strain_percent_and_stress_GPa": "0.0 0.02; 0.8 1.56; 2.0 4.07; 4.0 8.75; 6.0 14.6; 8.0 21.5; 10.0 29.4; 12.0 38.3; 14.0 48.8; 16.0 61.7; 18.0 76.3; 20.0 92.1; 22.0 109.6; 24.0 130.3; 26.0 154.4; 28.0 179.3; 30.0 206.4", "path_RPBE_strain_percent_and_stress_GPa": "0.0 0.0; 0.8 1.38; 2.0 3.6; 4.0 7.77; 6.0 13.0; 8.0 19.3; 10.0 26.4; 12.0 34.4; 14.0 44.1; 16.0 55.8; 18.0 69.1; 20.0 83.4; 22.0 99.3; 24.0 118.5; 26.0 140.8; 28.0 164.1; 30.0 188.7", "at_the_highest_stress_r2SCAN": {"space_group": "Cmmm (65)", "stresses_xx_yy_zz_yz_xz_xy_GPa_tension_positive": [0.24, -0.03, -211.4, 0.0, 0.0, 0.0], "bonds_in_the_cell_with_their_lengths_unstrained_and_here_ang": ["2 Al–Al: 2.89 to 2.98", "2 Al–Sc: 2.89 to 2.98", "8 Al–Al: 2.89 to 2.86", "8 Al–Sc: 2.89 to 2.86", "2 Al–Al: 2.89 to 2.02", "2 Al–Sc: 2.89 to 2.02"], "structure": {"cell_ang": [[0.0, 2.982, 2.021], [0.0, -2.982, 2.021], [4.432, 0.0, 0.0]], "atoms_ang": ["Al 2.216 -1.491 1.010", "Al 2.216 1.491 1.010", "Al 0.000 0.000 2.021", "Sc 0.000 0.000 0.000"]}}, "run_times": ["r²SCAN relaxation of the crystal, in VASP (4 atoms): 341 s on 16 vCPUs (AMD EPYC).", "r²SCAN relaxations along the path, in VASP, 2 runs (4 atoms): 71 to 1,202 s each on 16 vCPUs (Intel Xeon).", "r²SCAN single point at the peak, and a trial of moments, in VASP (4 atoms): 442 s on 16 vCPUs (Intel Xeon).", "r²SCAN phonons and stiffness of the unstrained crystal, in VASP (32 atoms): 1,133 s on 32 vCPUs (AMD EPYC).", "r²SCAN phonons and stiffness of the strained crystal, in VASP, 5 runs (32 atoms): 3,662 to 4,616 s each on 32 vCPUs (AMD EPYC, Intel Xeon).", "PBEsol relaxation of the crystal, in VASP (4 atoms): 27 s on 16 vCPUs (AMD EPYC).", "PBEsol relaxations along the path, in VASP (4 atoms): 511 s on 16 vCPUs (Intel Xeon).", "RPBE relaxation of the crystal, in VASP (4 atoms): 42 s on 16 vCPUs (Intel Xeon).", "RPBE relaxations along the path, in VASP (4 atoms): 560 s on 16 vCPUs (AMD EPYC)."]}